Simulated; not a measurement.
{"material": "I4₁/amd Mo₂N(001) on Pbam PbZrO₃(001)", "family": "metals on semiconductors and insulators", "design": {"substrate": "PbZrO3", "film": "Mo2N", "fit": 1}, "method": "One abrupt interface between two stoichiometric slabs in vacuum, at 0 K, with the film strained to the substrate. Indices are on the axes of each space group's standard setting. Each crystal was relaxed beforehand in r²SCAN+rVV10 in VASP. The learned potential PET-MAD ranked its faces and endings, and with D3 chose the arrangement, and but for magnetic metals and some other magnets set the film's thinning and inner displacements and each slab's far face, which DFT holds as they are. r²SCAN+rVV10 in our DFT code (PAW, 480 eV, dipole correction) relaxed up to 6 Å on each side of the interface, and the same atoms of each slab alone, for up to three pairs of endings. The values are those of the pair with the highest work of separation less the cost of its two cuts, which is the potential's less what the bare slabs gain in DFT. Band edges are those of the unstrained bulk crystals in HSE06, plus any spin–orbit shift from r²SCAN in VASP, lined up by the atoms' potentials in each slab's middle, and followed to the interface along any field there.", "check_against_measurements": {"summary": "The barriers were compared with published measurements on 249 pairs, whatever face was measured and with a pair's two barriers related by its measured gap, and were 0.45 eV off for electrons and 0.53 for holes (root mean square), with the largest misses on wide gaps. Their differences between two substrates under one metal beat predicting none, though for electrons only narrowly without the gaps of over 5 eV, but those between two metals on one substrate didn't: they were 0.44 eV off against 0.38, though 70% of those measured at 0.2 eV or more had the right sign. The works were compared with those of 62 pairs, mostly from liquid drops on ceramics or glass and then raised by 28% (the median by which the solid metals' calculated surface energies exceed their liquids' measured surface tensions), and were 0.76 J/m² too high on average, most of all on nitrides, SiC and diamond, and their differences were worse than predicting none (1.04 against 0.54 J/m²). The dipole is unchecked. Where two metals' barriers were calculated to differ by 0.65 eV or more, the measured difference was typically a third of that, so a ranking of metals is the calculation's, and may not hold in real contacts. The 25 electron barriers that were calculated at 0.6 eV or less, with 1.5 eV or more for holes, were 0.5 eV too low on average. About a fifth of the library was added after this comparison: most of its magnets, ordered alloys and semimetals, every crystal of over 24 atoms, and those with Pr, Nd or a noble gas. Eleven electron barriers with those metals, seven of them Cr's, were then 0.77 eV off, or 0.43 without Cr on BN, which was 2.2 eV too low. Three more were stopped unfinished.", "properties": {"electron barrier": {"bar": "missed, with an error in a change of substrate of 0.63 eV, against a bar of 0.40 and 1.31 for predicting no change", "least_change_taken_as_resolved": "0.65 eV"}, "hole barrier": {"bar": "missed, with an error in a change of substrate of 0.80 eV, against a bar of 0.40 and 1.71 for predicting no change", "least_change_taken_as_resolved": "0.8 eV"}}, "failed": {"a barrier's change between two metals on one substrate": "an error of 0.44 eV, against a bar of 0.40 and 0.38 for predicting no change", "work of separation": "an error in a change of 1.04 J/m², against a bar of 0.45 and 0.54 for predicting no change"}}, "known_limit": "Against measurements of liquid metals on crystals with a gap, this method's works of separation did worse than predicting no change. They are those of ideal, clean faces, and can be many times the measured ones, above all on diamond, SiC and nitrides.", "warnings": ["Only those faces of PbZrO₃ that have small cells were tried, so it may have one of lower energy.", "Nothing tests how far the two crystals would react in time, or whether this interface could be grown. Other faces, endings or oxygen contents can give very different values."], "substrate": {"formula": "PbZrO3", "space_group": "Pbam", "lattice_lengths_A": [5.88, 11.804, 8.193], "face": "(001)", "cells_in_the_ending": 1, "outer_planes_before_relaxing": "O₄, Zr₄O₄ at 0.5 Å, Pb₄O₄ at 2.4 Å", "on_the_relaxed_bare_face": "each element's outermost atom lies at a depth of 0.0 Å for O, 0.4 Å for Zr and 2.2 Å for Pb", "hse06_gap_eV": 3.53, "r2scan_rvv10_gap_without_spin_orbit_coupling_eV": 3.12, "spin_orbit_coupling_included": true, "bare_ionisation_energy_eV": 5.81, "bare_electron_affinity_eV": 2.28}, "film": {"formula": "Mo2N", "space_group": "I4_1/amd", "lattice_lengths_A": [4.255, 4.255, 7.913], "face": "(001)", "cells_in_the_ending": 1, "outer_planes_before_relaxing": "Mo₂N, Mo₂N at 2.1 Å", "on_the_relaxed_bare_face": "each element's outermost atom lies at a depth of 0.0 Å for N and 0.3 Å for Mo", "note": "The lattice lengths are the unstrained crystal's, and the bare levels the strained film's.", "bare_work_function_eV": 3.76}, "fit": "4 cells of Mo₂N(001) on 1 of PbZrO₃(001), with [110] along [100], in 69.4 Å² and 192 atoms; the film is strained by −1.9% and −2.3% in the plane and +4.7% along its normal", "values": {"electron_barrier_eV": 0.46, "hole_barrier_eV": 3.07, "work_of_separation_J_per_m2": 2.75, "shortest_distance_across_A": 2.09, "interface_dipole_eV": 1.02}, "standard_errors": {"work_of_separation_J_per_m2": 0.01, "electron_barrier_eV": 0.08, "hole_barrier_eV": 0.08, "interface_dipole_eV": 0.1, "shortest_distance_across_A": 0.02}, "definitions": {"electron_barrier_eV": "The substrate's conduction edge less the Fermi level.", "hole_barrier_eV": "The Fermi level less the substrate's valence edge.", "work_of_separation_J_per_m2": "The energy to part the interface into two relaxed slabs, with the film still strained.", "shortest_distance_across_A": "The shortest distance between an atom of the substrate and one of the film.", "interface_dipole_eV": "How far joining raises the film's levels against the substrate's, from where a common vacuum level puts them.", "standard_errors": "Rough allowances for tied endings, a field in a slab, charge in r²SCAN's bands or a semimetal's gap on the k-mesh. They aren't statistical, and leave out the method's own error."}, "search": ["the learned potential PET-MAD, with D3's dispersion, relaxed 30 placings of 3 pairs of endings, and has a work of separation of 2.76 J/m² for this one", "PbZrO₃ ends, before relaxing and in one cell of its face, in O₄, Zr₄O₄ at 0.5 Å, Pb₄O₄ at 2.4 Å", "Mo₂N ends, before relaxing and in one cell of its face, in Mo₂N, Mo₂N at 2.1 Å"], "other_endings": ["in the same DFT with PbZrO₃ ending in Zr₄O₄, O₄ at 0.5 Å, Pb₄O₄ at 2.3 Å, which ranks 0.02 J/m² behind: electron barrier 0.30 eV, hole barrier 3.23 eV, dipole +1.22 eV and work of separation 2.73 J/m², with a bare ionisation energy of 5.78 eV for PbZrO₃ and Mo–O nearest across (its joined cell's furthest atom, of O, moved 0.34 Å)", "in the same DFT with PbZrO₃ ending in Pb₄O₄, Zr₄O₄ at 1.9 Å, O₄ at 2.3 Å, which ranks 1.26 J/m² behind: electron barrier 0.69 eV, hole barrier 2.84 eV, dipole +1.23 eV and work of separation 1.50 J/m², with a bare ionisation energy of 5.37 eV for PbZrO₃ and Mo–O nearest across (its joined cell's furthest atom, of O, moved 0.72 Å)", "another pair of endings ties with the first, in this ranking or in the potential's alone, so its values could have come first"], "bonding": "shortest distance across 2.09 Å (Mo–O, the film's atom first); contacts within 1.17 times their covalent radii and 0.7 Å of both atoms' shortest: Mo–O 11.5 per nm² at 2.09–2.25 Å", "structure": {"cell_A": [[5.88, 0.0, 0.0], [0.0, 11.804, 0.0], [0.0, 0.0, 50.4]], "symbols": "Pb Pb Pb Pb O O O O O O O O Zr Zr Zr Zr O O O O Pb Pb Pb Pb O O O O O O O O Zr Zr Zr Zr O O O O Pb Pb Pb Pb O O O O O O O O Zr Zr Zr Zr O O O O Pb Pb Pb Pb O O O O O O O O Zr Zr Zr Zr O O O O Pb Pb Pb Pb O O O O O O O O Zr Zr Zr Zr O O O O Pb Pb Pb Pb O O O O O O O O Zr Zr Zr Zr O O O O Mo N Mo Mo N Mo Mo N Mo Mo N Mo Mo N Mo Mo N Mo Mo N Mo Mo N Mo Mo N Mo Mo N Mo Mo N Mo Mo N Mo Mo N Mo Mo N Mo Mo N Mo Mo N Mo Mo N Mo Mo N Mo Mo N Mo Mo N Mo Mo N Mo Mo N Mo Mo N Mo Mo N Mo", "substrate_atoms": 120, "positions_from_the_learned_potential_A": [[0.82, 1.59, 7.48], [4.79, 10.03, 7.82], [3.76, 4.32, 7.48], [1.85, 7.67, 7.82], [1.24, 9.85, 7.79], [4.61, 2.26, 7.95], [4.18, 7.85, 7.79], [1.67, 3.64, 7.95], [0.28, 0.32, 9.38], [3.23, 5.58, 9.38], [0.26, 6.09, 9.62], [3.19, 11.62, 9.61], [4.49, 7.27, 9.75], [1.43, 4.41, 9.88], [4.36, 1.49, 9.89], [1.54, 10.44, 9.75], [5.47, 9.19, 9.89], [0.03, 3.01, 10.39], [2.97, 2.89, 10.39], [2.53, 8.52, 9.89], [1.24, 1.54, 11.87], [4.63, 10.25, 11.89], [4.18, 4.36, 11.87], [1.69, 7.46, 11.88], [1.18, 10.56, 11.81], [4.71, 1.02, 11.89], [4.12, 7.15, 11.82], [1.77, 4.88, 11.9], [0.18, 2.82, 13.66], [5.7, 8.99, 13.66], [2.76, 8.72, 13.66], [3.12, 3.09, 13.66], [1.42, 4.43, 13.92], [4.46, 7.37, 13.92], [1.52, 10.34, 13.92], [4.36, 1.47, 13.92], [0.0, 5.9, 14.1], [2.94, 0.0, 14.1], [0.0, 0.0, 14.31], [2.94, 5.9, 14.31], [1.19, 1.45, 15.97], [4.69, 10.35, 15.97], [4.13, 4.45, 15.97], [1.75, 7.35, 15.97], [1.32, 9.95, 15.97], [4.56, 1.86, 15.97], [4.26, 7.76, 15.97], [1.62, 4.04, 15.97], [0.0, 0.0, 17.62], [2.94, 5.9, 17.62], [0.0, 5.9, 17.83], [2.94, 0.0, 17.83], [4.46, 7.37, 18.01], [1.42, 4.43, 18.01], [4.36, 1.47, 18.01], [1.52, 10.34, 18.01], [5.7, 8.99, 18.28], [0.18, 2.82, 18.28], [3.12, 3.09, 18.28], [2.76, 8.72, 18.28], [1.23, 1.52, 20.06], [4.65, 10.28, 20.06], [4.17, 4.38, 20.06], [1.71, 7.42, 20.06], [1.18, 10.69, 20.06], [4.7, 1.11, 20.06], [4.12, 7.01, 20.06], [1.76, 4.79, 20.06], [0.18, 2.82, 21.85], [5.7, 8.99, 21.85], [2.76, 8.72, 21.85], [3.12, 3.09, 21.85], [1.42, 4.43, 22.11], [4.46, 7.37, 22.11], [1.52, 10.34, 22.11], [4.36, 1.47, 22.11], [0.0, 5.9, 22.3], [2.94, 0.0, 22.3], [0.0, 0.0, 22.5], [2.94, 5.9, 22.5], [1.19, 1.45, 24.16], [4.69, 10.35, 24.16], [4.13, 4.45, 24.16], [1.75, 7.35, 24.16], [1.32, 9.95, 24.16], [4.56, 1.86, 24.16], [4.26, 7.76, 24.16], [1.62, 4.04, 24.16], [0.0, 0.0, 25.82], [2.94, 5.9, 25.82], [0.0, 5.9, 26.16], [2.94, 11.8, 26.15], [4.45, 7.4, 26.19], [1.43, 4.41, 26.19], [4.36, 1.5, 26.19], [1.52, 10.31, 26.19], [5.68, 9.0, 26.48], [0.2, 2.8, 26.48], [3.14, 3.1, 26.47], [2.74, 8.7, 26.48], [1.24, 1.42, 28.28], [4.63, 10.39, 28.28], [4.19, 4.49, 28.27], [1.69, 7.33, 28.27], [1.17, 10.66, 28.25], [4.71, 1.14, 28.25], [4.1, 7.04, 28.25], [1.78, 4.76, 28.25], [0.04, 2.91, 30.28], [5.84, 8.88, 30.28], [2.9, 8.82, 30.27], [2.98, 2.99, 30.27], [1.46, 4.44, 30.31], [4.42, 7.37, 30.31], [1.49, 10.34, 30.31], [4.39, 1.47, 30.31], [0.0, 5.9, 30.34], [2.94, 11.8, 30.37], [5.88, 11.8, 30.42], [2.94, 5.9, 30.47], [1.54, 7.31, 42.59], [5.85, 5.94, 42.92], [4.38, 7.39, 42.57], [0.01, 8.85, 40.84], [1.45, 7.37, 40.56], [2.91, 8.87, 40.7], [4.42, 7.36, 38.53], [5.87, 8.84, 38.71], [1.46, 7.37, 38.45], [5.87, 5.89, 36.7], [4.41, 7.37, 36.42], [2.94, 5.9, 36.61], [1.46, 7.37, 34.42], [5.87, 5.89, 34.63], [4.42, 7.38, 34.3], [5.87, 8.86, 32.5], [1.46, 7.38, 32.34], [2.94, 8.84, 32.49], [1.54, 1.41, 42.59], [5.85, 0.04, 42.92], [4.38, 1.49, 42.57], [0.01, 2.95, 40.84], [1.45, 1.47, 40.56], [2.91, 2.96, 40.7], [4.42, 1.46, 38.53], [5.87, 2.94, 38.71], [1.46, 1.47, 38.45], [5.87, 11.79, 36.71], [4.4, 1.47, 36.42], [2.94, 11.8, 36.61], [1.46, 1.46, 34.42], [5.87, 11.79, 34.64], [4.42, 1.48, 34.31], [0.01, 2.94, 32.5], [1.48, 1.48, 32.34], [2.95, 2.96, 32.49], [4.48, 10.26, 42.59], [2.91, 8.89, 42.92], [1.44, 10.34, 42.57], [2.95, 11.8, 40.84], [4.39, 10.32, 40.56], [5.85, 0.01, 40.7], [1.48, 10.31, 38.53], [2.93, 11.79, 38.71], [4.4, 10.32, 38.45], [2.93, 8.84, 36.7], [1.47, 10.32, 36.42], [5.88, 8.85, 36.61], [4.41, 10.32, 34.42], [2.93, 8.85, 34.61], [1.47, 10.33, 34.31], [2.94, 11.8, 32.52], [4.4, 10.32, 32.34], [0.01, 11.8, 32.5], [4.48, 4.36, 42.59], [2.91, 2.99, 42.92], [1.44, 4.44, 42.57], [2.95, 5.9, 40.84], [4.39, 4.42, 40.56], [5.85, 5.91, 40.7], [1.48, 4.41, 38.53], [2.93, 5.89, 38.71], [4.4, 4.42, 38.45], [2.93, 2.94, 36.7], [1.46, 4.42, 36.42], [5.88, 2.95, 36.61], [4.4, 4.41, 34.42], [2.92, 2.93, 34.62], [1.47, 4.43, 34.3], [2.94, 5.9, 32.54], [4.42, 4.42, 32.34], [0.01, 5.9, 32.5]], "relaxed_positions_A": [[0.82, 1.59, 7.48], [4.79, 10.03, 7.82], [3.76, 4.32, 7.48], [1.85, 7.67, 7.82], [1.24, 9.85, 7.79], [4.61, 2.26, 7.95], [4.18, 7.85, 7.79], [1.67, 3.64, 7.95], [0.28, 0.32, 9.38], [3.23, 5.58, 9.38], [0.26, 6.09, 9.62], [3.19, 11.62, 9.61], [4.49, 7.27, 9.75], [1.43, 4.41, 9.88], [4.36, 1.49, 9.89], [1.54, 10.44, 9.75], [5.47, 9.19, 9.89], [0.03, 3.01, 10.39], [2.97, 2.89, 10.39], [2.53, 8.52, 9.89], [1.24, 1.54, 11.87], [4.63, 10.25, 11.89], [4.18, 4.36, 11.87], [1.69, 7.46, 11.88], [1.18, 10.56, 11.81], [4.71, 1.02, 11.89], [4.12, 7.15, 11.82], [1.77, 4.88, 11.9], [0.18, 2.82, 13.66], [5.7, 8.99, 13.66], [2.76, 8.72, 13.66], [3.12, 3.09, 13.66], [1.42, 4.43, 13.92], [4.46, 7.37, 13.92], [1.52, 10.34, 13.92], [4.36, 1.47, 13.92], [0.0, 5.9, 14.1], [2.94, 0.0, 14.1], [0.0, 0.0, 14.31], [2.94, 5.9, 14.31], [1.19, 1.45, 15.97], [4.69, 10.35, 15.97], [4.13, 4.45, 15.97], [1.75, 7.35, 15.97], [1.32, 9.95, 15.97], [4.56, 1.86, 15.97], [4.26, 7.76, 15.97], [1.62, 4.04, 15.97], [0.0, 0.0, 17.62], [2.94, 5.9, 17.62], [0.0, 5.9, 17.83], [2.94, 0.0, 17.83], [4.46, 7.37, 18.01], [1.42, 4.43, 18.01], [4.36, 1.47, 18.01], [1.52, 10.34, 18.01], [5.7, 8.99, 18.28], [0.18, 2.82, 18.28], [3.12, 3.09, 18.28], [2.76, 8.72, 18.28], [1.23, 1.52, 20.06], [4.65, 10.28, 20.06], [4.17, 4.38, 20.06], [1.71, 7.42, 20.06], [1.18, 10.69, 20.06], [4.7, 1.11, 20.06], [4.12, 7.01, 20.06], [1.76, 4.79, 20.06], [0.18, 2.82, 21.85], [5.7, 8.99, 21.85], [2.76, 8.72, 21.85], [3.12, 3.09, 21.85], [1.42, 4.43, 22.11], [4.46, 7.37, 22.11], [1.52, 10.34, 22.11], [4.36, 1.47, 22.11], [0.0, 5.9, 22.3], [2.94, 0.0, 22.3], [0.0, 0.0, 22.5], [2.94, 5.9, 22.5], [1.19, 1.45, 24.16], [4.69, 10.35, 24.16], [4.13, 4.45, 24.16], [1.75, 7.35, 24.16], [1.32, 9.95, 24.16], [4.56, 1.86, 24.16], [4.26, 7.76, 24.16], [1.62, 4.04, 24.16], [0.0, 0.0, 25.82], [2.94, 5.9, 25.82], [0.0, 5.9, 26.13], [2.94, 11.8, 26.11], [4.45, 7.4, 26.2], [1.43, 4.41, 26.2], [4.37, 1.49, 26.2], [1.51, 10.31, 26.2], [5.66, 9.02, 26.46], [0.22, 2.78, 26.46], [3.16, 3.12, 26.46], [2.72, 8.68, 26.46], [1.23, 1.43, 28.33], [4.65, 10.37, 28.33], [4.18, 4.48, 28.33], [1.7, 7.32, 28.33], [1.17, 10.66, 28.25], [4.7, 1.14, 28.25], [4.11, 7.04, 28.25], [1.77, 4.76, 28.25], [0.04, 2.92, 30.27], [5.84, 8.89, 30.27], [2.9, 8.82, 30.27], [2.98, 2.98, 30.27], [1.45, 4.44, 30.32], [4.43, 7.37, 30.32], [1.49, 10.34, 30.31], [4.39, 1.46, 30.31], [-0.0, 5.9, 30.34], [2.94, 11.8, 30.36], [5.88, 11.8, 30.4], [2.94, 5.9, 30.42], [1.55, 7.32, 42.58], [5.85, 5.95, 42.91], [4.38, 7.39, 42.56], [0.01, 8.85, 40.82], [1.46, 7.37, 40.55], [2.91, 8.87, 40.69], [4.42, 7.36, 38.51], [5.88, 8.85, 38.7], [1.47, 7.37, 38.43], [5.88, 5.9, 36.71], [4.41, 7.37, 36.37], [2.94, 5.9, 36.55], [1.46, 7.38, 34.44], [5.88, 5.9, 34.63], [4.42, 7.38, 34.25], [5.88, 8.86, 32.52], [1.46, 7.38, 32.35], [2.93, 8.84, 32.47], [1.55, 1.41, 42.58], [5.85, 0.04, 42.91], [4.38, 1.49, 42.56], [0.01, 2.95, 40.82], [1.46, 1.47, 40.55], [2.91, 2.97, 40.69], [4.42, 1.46, 38.51], [5.88, 2.94, 38.7], [1.47, 1.47, 38.43], [5.88, 11.8, 36.72], [4.41, 1.47, 36.37], [2.94, 11.8, 36.55], [1.47, 1.47, 34.44], [5.88, 11.8, 34.64], [4.42, 1.48, 34.25], [0.0, 2.94, 32.51], [1.47, 1.48, 32.35], [2.94, 2.96, 32.47], [4.49, 10.27, 42.58], [2.91, 8.9, 42.91], [1.44, 10.34, 42.56], [2.95, 11.8, 40.82], [4.4, 10.32, 40.55], [5.85, 0.02, 40.69], [1.48, 10.31, 38.51], [2.94, 11.8, 38.7], [4.41, 10.32, 38.43], [2.94, 8.85, 36.71], [1.47, 10.32, 36.37], [5.88, 8.85, 36.56], [4.41, 10.32, 34.44], [2.94, 8.85, 34.62], [1.46, 10.33, 34.25], [2.94, 11.8, 32.53], [4.4, 10.33, 32.35], [-0.0, 11.8, 32.49], [4.49, 4.36, 42.58], [2.91, 2.99, 42.91], [1.44, 4.44, 42.56], [2.95, 5.9, 40.82], [4.4, 4.42, 40.55], [5.85, 5.92, 40.69], [1.48, 4.41, 38.51], [2.94, 5.89, 38.7], [4.41, 4.42, 38.43], [2.94, 2.94, 36.71], [1.47, 4.42, 36.37], [5.87, 2.95, 36.56], [4.41, 4.42, 34.44], [2.94, 2.95, 34.62], [1.47, 4.42, 34.25], [2.94, 5.9, 32.54], [4.41, 4.42, 32.35], [-0.0, 5.9, 32.48]], "largest_force_eV_per_A": 0.012}, "run_times": ["structure search with the learned potential PET-MAD and D3 (192 atoms): 672 s on 16 vCPUs (Intel Xeon).", "r²SCAN+rVV10 potentials and edges of a bulk crystal in our DFT code (40 atoms): 16 s on 16 vCPUs (Intel Xeon).", "HSE06 band edges of a bulk crystal in our DFT code (40 atoms): 50 s on 60 vCPUs (AMD EPYC).", "r²SCAN+rVV10 relaxation of a slab in our DFT code, 7 runs (72 to 192 atoms): 123 to 1,590 s each on 16 vCPUs (AMD EPYC, Intel Xeon).", "r²SCAN+rVV10 single point of a slab in our DFT code, 3 runs (192 atoms): 370 to 850 s each on 60 vCPUs (AMD EPYC, Intel Xeon).", "r²SCAN+rVV10 single point of a slab in our DFT code, 4 runs (72 to 120 atoms): 148 to 361 s each on 16 vCPUs (AMD EPYC, Intel Xeon)."]}